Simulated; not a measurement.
{"material": "Fm-3m ZrN(100) on P2₁2₁2₁ Ag₂SiO₃(001)", "family": "metals on semiconductors and insulators", "design": {"substrate": "Ag2SiO3", "film": "ZrN", "fit": 1}, "method": "One abrupt interface between two stoichiometric slabs in vacuum, at 0 K, with the film strained to the substrate. Indices are on the axes of each space group's standard setting. Each crystal was relaxed beforehand in r²SCAN+rVV10 in VASP. The learned potential PET-MAD ranked its faces and endings, and with D3 chose the arrangement, and but for magnetic metals and some other magnets set the film's thinning and inner displacements and each slab's far face, which DFT holds as they are. r²SCAN+rVV10 in our DFT code (PAW, 480 eV, dipole correction) relaxed up to 6 Å on each side of the interface, and the same atoms of each slab alone, for up to three pairs of endings. The values are those of the pair with the highest work of separation less the cost of its two cuts, which is the potential's less what the bare slabs gain in DFT. Band edges are those of the unstrained bulk crystals in HSE06, plus any spin–orbit shift from r²SCAN in VASP, lined up by the atoms' potentials in each slab's middle, and followed to the interface along any field there.", "check_against_measurements": {"summary": "The barriers were compared with published measurements on 249 pairs, whatever face was measured and with a pair's two barriers related by its measured gap, and were 0.45 eV off for electrons and 0.53 for holes (root mean square), with the largest misses on wide gaps. Their differences between two substrates under one metal beat predicting none, though for electrons only narrowly without the gaps of over 5 eV, but those between two metals on one substrate didn't: they were 0.44 eV off against 0.38, though 70% of those measured at 0.2 eV or more had the right sign. The works were compared with those of 62 pairs, mostly from liquid drops on ceramics or glass and then raised by 28% (the median by which the solid metals' calculated surface energies exceed their liquids' measured surface tensions), and were 0.76 J/m² too high on average, most of all on nitrides, SiC and diamond, and their differences were worse than predicting none (1.04 against 0.54 J/m²). The dipole is unchecked. Where two metals' barriers were calculated to differ by 0.65 eV or more, the measured difference was typically a third of that, so a ranking of metals is the calculation's, and may not hold in real contacts. The 25 electron barriers that were calculated at 0.6 eV or less, with 1.5 eV or more for holes, were 0.5 eV too low on average. About a fifth of the library was added after this comparison: most of its magnets, ordered alloys and semimetals, every crystal of over 24 atoms, and those with Pr, Nd or a noble gas. Eleven electron barriers with those metals, seven of them Cr's, were then 0.77 eV off, or 0.43 without Cr on BN, which was 2.2 eV too low. Three more were stopped unfinished.", "properties": {"electron barrier": {"bar": "missed, with an error in a change of substrate of 0.63 eV, against a bar of 0.40 and 1.31 for predicting no change", "least_change_taken_as_resolved": "0.65 eV"}, "hole barrier": {"bar": "missed, with an error in a change of substrate of 0.80 eV, against a bar of 0.40 and 1.71 for predicting no change", "least_change_taken_as_resolved": "0.8 eV"}}, "failed": {"a barrier's change between two metals on one substrate": "an error of 0.44 eV, against a bar of 0.40 and 0.38 for predicting no change", "work of separation": "an error in a change of 1.04 J/m², against a bar of 0.45 and 0.54 for predicting no change"}}, "known_limit": "Against measurements of liquid metals on crystals with a gap, this method's works of separation did worse than predicting no change. They are those of ideal, clean faces, and can be many times the measured ones, above all on diamond, SiC and nitrides.", "warnings": ["Nothing tests how far the two crystals would react in time, or whether this interface could be grown. Other faces, endings or oxygen contents can give very different values."], "caution": "Some of these results are doubtful; see the notes after them.", "substrate": {"formula": "Ag2SiO3", "space_group": "P2_12_12_1", "lattice_lengths_A": [4.551, 6.998, 9.953], "face": "(001)", "cells_in_the_ending": 1, "outer_planes_before_relaxing": "Ag, O at 0.7 Å, Ag at 1.6 Å, SiO₂ at 2.3 Å", "on_the_relaxed_bare_face": "each element's outermost atom lies at a depth of 0.0 Å for Ag, 0.4 Å for O and 1.9 Å for Si", "hse06_gap_eV": 2.02, "r2scan_rvv10_gap_without_spin_orbit_coupling_eV": 0.99, "spin_orbit_coupling_included": true, "bare_ionisation_energy_eV": 5.88, "bare_electron_affinity_eV": 3.86}, "film": {"formula": "ZrN", "space_group": "Fm-3m", "lattice_lengths_A": [4.58, 4.58, 4.58], "face": "(100)", "cells_in_the_ending": 1, "outer_planes_before_relaxing": "ZrN, ZrN at 2.3 Å", "on_the_relaxed_bare_face": "each element's outermost atom lies at a depth of 0.0 Å for N and 0.2 Å for Zr", "note": "The lattice lengths are the unstrained crystal's, and the bare levels the strained film's.", "bare_work_function_eV": 2.19}, "fit": "6 cells of ZrN(100) on 2 of Ag₂SiO₃(001), with [001] along [100], in 63.7 Å² and 192 atoms; the film is strained by +1.8% and −0.6% in the plane and +0.1% along its normal", "values": {"electron_barrier_eV": 0.41, "hole_barrier_eV": 1.61, "work_of_separation_J_per_m2": 2.35, "shortest_distance_across_A": 2.01, "interface_dipole_eV": -2.08}, "standard_errors": {}, "definitions": {"electron_barrier_eV": "The substrate's conduction edge less the Fermi level.", "hole_barrier_eV": "The Fermi level less the substrate's valence edge.", "work_of_separation_J_per_m2": "The energy to part the interface into two relaxed slabs, with the film still strained.", "shortest_distance_across_A": "The shortest distance between an atom of the substrate and one of the film.", "interface_dipole_eV": "How far joining raises the film's levels against the substrate's, from where a common vacuum level puts them."}, "search": ["the learned potential PET-MAD, with D3's dispersion, relaxed 32 placings, and has a work of separation of 2.16 J/m² for this one", "Ag₂SiO₃ ends, before relaxing and in one cell of its face, in Ag, O at 0.7 Å, Ag at 1.6 Å, SiO₂ at 2.3 Å", "ZrN ends, before relaxing and in one cell of its face, in ZrN, ZrN at 2.3 Å"], "other_endings": [], "bonding": "shortest distance across 2.01 Å (Zr–O, the film's atom first); contacts within 1.17 times their covalent radii and 0.7 Å of both atoms' shortest: Zr–O 4.7 per nm² at 2.01–2.09 Å, N–Ag 1.6 per nm² at 2.52 Å, Zr–Ag 7.9 per nm² at 2.84–3.60 Å", "structure": {"cell_A": [[4.551, 0.0, 0.0], [0.0, 13.995, 0.0], [0.0, 0.0, 51.2]], "symbols": "Ag O Ag Si O O O O Si Ag O Ag Ag O Ag Si O O O O Si Ag O Ag Ag O Ag Si O O O O Si Ag O Ag Ag O Ag Si O O O O Si Ag O Ag Ag O Ag Si O O O O Si Ag O Ag Ag O Ag Si O O O O Si Ag O Ag Ag O Ag Si O O O O Si Ag O Ag Ag O Ag Si O O O O Si Ag O Ag Ag O Ag Si O O O O Si Ag O Ag Ag O Ag Si O O O O Si Ag O Ag Zr N Zr N Zr N Zr N Zr N Zr N Zr N Zr N Zr N Zr N Zr N Zr N Zr N Zr N Zr N Zr N Zr N Zr N Zr N Zr N Zr N Zr N Zr N Zr N Zr N Zr N Zr N Zr N Zr N Zr N Zr N Zr N Zr N Zr N Zr N Zr N", "substrate_atoms": 120, "positions_from_the_learned_potential_A": [[2.23, 3.84, 6.64], [0.86, 5.48, 6.62], [0.03, 2.42, 8.09], [0.28, 5.89, 8.03], [3.71, 4.68, 8.43], [4.11, 0.31, 8.25], [1.87, 3.05, 9.3], [1.41, 5.72, 9.28], [2.5, 4.51, 9.54], [2.74, 0.87, 9.92], [3.19, 4.66, 11.0], [0.06, 2.83, 11.1], [4.51, 6.36, 11.57], [1.38, 1.08, 11.73], [1.83, 4.43, 12.68], [2.04, 0.98, 13.22], [3.18, 2.18, 13.33], [2.69, 6.54, 13.48], [0.41, 3.96, 14.21], [0.9, 1.32, 14.36], [4.32, 2.52, 14.48], [4.1, 6.07, 15.01], [3.62, 2.43, 15.94], [2.18, 4.16, 16.05], [2.37, 0.66, 16.62], [0.93, 5.93, 16.72], [0.45, 2.57, 17.65], [0.23, 6.01, 18.19], [3.65, 4.82, 18.31], [4.14, 0.46, 18.46], [1.86, 3.04, 19.18], [1.38, 5.68, 19.33], [2.51, 4.48, 19.45], [2.72, 0.93, 19.99], [3.2, 4.57, 20.92], [0.1, 2.84, 21.02], [4.45, 6.33, 21.6], [1.35, 1.07, 21.7], [1.83, 4.43, 22.63], [2.04, 0.98, 23.17], [3.18, 2.18, 23.29], [2.69, 6.54, 23.44], [0.41, 3.96, 24.16], [0.9, 1.32, 24.31], [4.32, 2.52, 24.43], [4.1, 6.07, 24.97], [3.66, 2.5, 25.93], [2.18, 4.03, 26.29], [2.39, 0.79, 26.61], [0.73, 5.55, 26.79], [0.4, 2.55, 27.96], [0.16, 6.07, 28.21], [3.7, 4.93, 28.91], [4.2, 0.4, 28.29], [1.89, 4.37, 30.94], [1.44, 6.27, 29.22], [2.6, 5.47, 30.01], [2.36, 2.19, 29.97], [3.4, 6.55, 30.95], [2.72, 8.4, 29.91], [2.23, 10.84, 6.64], [0.86, 12.48, 6.62], [0.03, 9.42, 8.09], [0.28, 12.88, 8.03], [3.71, 11.68, 8.43], [4.11, 7.31, 8.25], [1.87, 10.05, 9.3], [1.41, 12.71, 9.28], [2.5, 11.51, 9.54], [2.74, 7.86, 9.92], [3.19, 11.65, 11.0], [0.06, 9.83, 11.1], [4.51, 13.36, 11.57], [1.38, 8.08, 11.73], [1.83, 11.43, 12.68], [2.04, 7.98, 13.22], [3.18, 9.18, 13.33], [2.69, 13.54, 13.48], [0.41, 10.96, 14.21], [0.9, 8.32, 14.36], [4.32, 9.51, 14.48], [4.1, 13.07, 15.01], [3.62, 9.42, 15.94], [2.18, 11.16, 16.05], [2.37, 7.66, 16.62], [0.93, 12.92, 16.72], [0.45, 9.57, 17.65], [0.23, 13.01, 18.19], [3.65, 11.82, 18.31], [4.14, 7.46, 18.46], [1.86, 10.04, 19.18], [1.38, 12.68, 19.33], [2.51, 11.48, 19.45], [2.72, 7.93, 19.99], [3.2, 11.57, 20.92], [0.1, 9.83, 21.02], [4.45, 13.33, 21.6], [1.35, 8.07, 21.7], [1.83, 11.43, 22.63], [2.04, 7.98, 23.17], [3.18, 9.18, 23.29], [2.69, 13.54, 23.44], [0.41, 10.96, 24.16], [0.9, 8.32, 24.31], [4.32, 9.51, 24.43], [4.1, 13.07, 24.97], [3.59, 9.4, 25.87], [2.23, 11.12, 25.97], [2.24, 7.51, 26.46], [1.09, 12.92, 26.57], [0.46, 9.49, 27.58], [0.44, 13.04, 28.04], [3.93, 11.8, 28.25], [3.94, 7.46, 28.08], [2.04, 10.23, 28.99], [1.62, 12.83, 29.19], [2.73, 11.66, 29.35], [0.43, 9.84, 30.57], [3.4, 11.68, 30.83], [0.08, 0.86, 30.51], [1.43, 6.85, 44.38], [1.43, 4.52, 44.58], [3.7, 6.85, 42.2], [1.43, 6.85, 42.23], [1.43, 6.85, 39.93], [1.43, 9.19, 39.93], [3.7, 6.85, 37.64], [1.43, 6.85, 37.64], [1.42, 6.84, 35.36], [3.7, 6.84, 35.28], [3.7, 6.88, 32.95], [1.4, 6.86, 33.12], [1.43, 11.52, 44.38], [1.43, 9.19, 44.58], [3.7, 11.52, 42.2], [1.43, 11.52, 42.23], [1.43, 11.52, 39.93], [1.43, 13.85, 39.93], [3.7, 11.52, 37.64], [1.43, 11.52, 37.64], [1.41, 11.52, 35.34], [3.69, 11.52, 35.27], [3.66, 11.55, 32.88], [1.4, 11.55, 33.09], [3.7, 9.19, 44.38], [3.7, 6.85, 44.58], [1.42, 9.19, 42.2], [3.7, 9.19, 42.23], [3.7, 9.19, 39.93], [3.7, 11.52, 39.93], [1.43, 9.19, 37.64], [3.7, 9.19, 37.64], [3.69, 9.19, 35.36], [1.41, 9.19, 35.32], [1.43, 9.16, 33.16], [3.66, 9.16, 33.08], [1.43, 2.19, 44.38], [1.43, 13.85, 44.58], [3.7, 2.19, 42.2], [1.43, 2.19, 42.23], [1.43, 2.19, 39.93], [1.43, 4.52, 39.93], [3.7, 2.19, 37.64], [1.43, 2.19, 37.64], [1.44, 2.19, 35.36], [3.72, 2.18, 35.28], [3.72, 2.17, 33.05], [1.46, 2.24, 33.14], [3.7, 13.85, 44.38], [3.7, 11.52, 44.58], [1.42, 13.85, 42.2], [3.7, 13.85, 42.23], [3.7, 13.85, 39.93], [3.7, 2.19, 39.93], [1.43, 13.85, 37.64], [3.7, 13.85, 37.64], [3.7, 13.84, 35.36], [1.42, 13.86, 35.28], [1.43, 13.88, 33.08], [3.67, 13.81, 33.1], [3.7, 4.52, 44.38], [3.7, 2.19, 44.58], [1.42, 4.52, 42.2], [3.7, 4.52, 42.23], [3.7, 4.52, 39.93], [3.7, 6.85, 39.93], [1.43, 4.52, 37.64], [3.7, 4.52, 37.64], [3.72, 4.53, 35.35], [1.45, 4.52, 35.29], [1.45, 4.48, 32.96], [3.77, 4.49, 33.14]], "relaxed_positions_A": [[2.23, 3.84, 6.64], [0.86, 5.48, 6.62], [0.03, 2.42, 8.09], [0.28, 5.89, 8.03], [3.71, 4.68, 8.43], [4.11, 0.31, 8.25], [1.87, 3.05, 9.3], [1.41, 5.72, 9.28], [2.5, 4.51, 9.54], [2.74, 0.87, 9.92], [3.19, 4.66, 11.0], [0.06, 2.83, 11.1], [4.51, 6.36, 11.57], [1.38, 1.08, 11.73], [1.83, 4.43, 12.68], [2.04, 0.98, 13.22], [3.18, 2.18, 13.33], [2.69, 6.54, 13.48], [0.41, 3.96, 14.21], [0.9, 1.32, 14.36], [4.32, 2.52, 14.48], [4.1, 6.07, 15.01], [3.62, 2.43, 15.94], [2.18, 4.16, 16.05], [2.37, 0.66, 16.62], [0.93, 5.93, 16.72], [0.45, 2.57, 17.65], [0.23, 6.01, 18.19], [3.65, 4.82, 18.31], [4.14, 0.46, 18.46], [1.86, 3.04, 19.18], [1.38, 5.68, 19.33], [2.51, 4.48, 19.45], [2.72, 0.93, 19.99], [3.2, 4.57, 20.92], [0.1, 2.84, 21.02], [4.45, 6.33, 21.6], [1.35, 1.07, 21.7], [1.83, 4.43, 22.63], [2.04, 0.98, 23.17], [3.18, 2.18, 23.29], [2.69, 6.54, 23.44], [0.41, 3.96, 24.16], [0.9, 1.32, 24.31], [4.32, 2.52, 24.43], [4.1, 6.07, 24.97], [3.66, 2.53, 25.92], [2.17, 4.08, 26.19], [2.45, 0.81, 26.52], [0.74, 5.57, 26.77], [0.38, 2.71, 27.95], [0.17, 6.06, 28.21], [3.71, 4.88, 28.86], [4.34, 0.57, 28.2], [1.88, 4.3, 30.91], [1.45, 6.22, 29.22], [2.62, 5.4, 29.98], [1.04, 2.17, 30.63], [3.45, 6.41, 30.95], [2.79, 8.46, 29.99], [2.23, 10.84, 6.64], [0.86, 12.48, 6.62], [0.03, 9.42, 8.09], [0.28, 12.88, 8.03], [3.71, 11.68, 8.43], [4.11, 7.31, 8.25], [1.87, 10.05, 9.3], [1.41, 12.71, 9.28], [2.5, 11.51, 9.54], [2.74, 7.86, 9.92], [3.19, 11.65, 11.0], [0.06, 9.83, 11.1], [4.51, 13.36, 11.57], [1.38, 8.08, 11.73], [1.83, 11.43, 12.68], [2.04, 7.98, 13.22], [3.18, 9.18, 13.33], [2.69, 13.54, 13.48], [0.41, 10.96, 14.21], [0.9, 8.32, 14.36], [4.32, 9.51, 14.48], [4.1, 13.07, 15.01], [3.62, 9.42, 15.94], [2.18, 11.16, 16.05], [2.37, 7.66, 16.62], [0.93, 12.92, 16.72], [0.45, 9.57, 17.65], [0.23, 13.01, 18.19], [3.65, 11.82, 18.31], [4.14, 7.46, 18.46], [1.86, 10.04, 19.18], [1.38, 12.68, 19.33], [2.51, 11.48, 19.45], [2.72, 7.93, 19.99], [3.2, 11.57, 20.92], [0.1, 9.83, 21.02], [4.45, 13.33, 21.6], [1.35, 8.07, 21.7], [1.83, 11.43, 22.63], [2.04, 7.98, 23.17], [3.18, 9.18, 23.29], [2.69, 13.54, 23.44], [0.41, 10.96, 24.16], [0.9, 8.32, 24.31], [4.32, 9.51, 24.43], [4.1, 13.07, 24.97], [3.6, 9.4, 25.87], [2.21, 11.11, 25.99], [2.25, 7.55, 26.48], [1.17, 12.98, 26.53], [0.43, 9.47, 27.65], [0.56, 13.18, 28.02], [4.07, 11.94, 28.28], [3.92, 7.45, 28.12], [2.12, 10.37, 28.79], [1.77, 13.0, 29.15], [2.8, 11.73, 29.27], [0.56, 9.92, 30.51], [3.38, 11.74, 30.8], [-1.23, 0.84, 30.23], [1.41, 6.72, 44.37], [1.41, 4.39, 44.57], [3.68, 6.72, 42.19], [1.41, 6.72, 42.22], [1.41, 6.72, 39.92], [1.41, 9.05, 39.92], [3.69, 6.72, 37.63], [1.41, 6.72, 37.63], [1.41, 6.72, 35.36], [3.69, 6.72, 35.26], [3.69, 6.72, 32.93], [1.39, 6.72, 33.11], [1.41, 11.39, 44.37], [1.41, 9.05, 44.57], [3.68, 11.39, 42.19], [1.41, 11.39, 42.22], [1.41, 11.39, 39.92], [1.41, 13.72, 39.92], [3.69, 11.39, 37.63], [1.41, 11.39, 37.63], [1.41, 11.37, 35.33], [3.68, 11.38, 35.23], [3.68, 11.39, 32.79], [1.4, 11.44, 33.11], [3.69, 9.05, 44.37], [3.69, 6.72, 44.57], [1.41, 9.05, 42.19], [3.69, 9.05, 42.22], [3.69, 9.05, 39.92], [3.69, 11.39, 39.92], [1.41, 9.05, 37.63], [3.69, 9.05, 37.63], [3.68, 9.07, 35.35], [1.4, 9.05, 35.26], [1.41, 9.01, 33.06], [3.63, 9.02, 33.14], [1.41, 2.06, 44.37], [1.41, 13.72, 44.57], [3.68, 2.06, 42.19], [1.41, 2.06, 42.22], [1.41, 2.06, 39.92], [1.41, 4.39, 39.92], [3.69, 2.06, 37.63], [1.41, 2.06, 37.63], [1.41, 2.08, 35.36], [3.69, 2.05, 35.25], [3.68, 2.05, 33.05], [1.42, 2.08, 33.12], [3.69, 13.72, 44.37], [3.69, 11.39, 44.57], [1.41, 13.72, 42.19], [3.69, 13.72, 42.22], [3.69, 13.72, 39.92], [3.69, 2.06, 39.92], [1.41, 13.72, 37.63], [3.69, 13.72, 37.63], [3.69, 13.7, 35.35], [1.41, 13.73, 35.24], [1.42, 13.71, 33.07], [3.7, 13.69, 33.12], [3.69, 4.39, 44.37], [3.69, 2.06, 44.57], [1.41, 4.39, 42.19], [3.69, 4.39, 42.22], [3.69, 4.39, 39.92], [3.69, 6.72, 39.92], [1.41, 4.39, 37.63], [3.69, 4.39, 37.63], [3.7, 4.39, 35.36], [1.42, 4.39, 35.26], [1.42, 4.4, 32.95], [3.74, 4.37, 33.15]], "largest_force_eV_per_A": 0.062}, "notes_on_the_results": {"warnings": ["The joined cell has rearranged, moving an atom of Ag in Ag₂SiO₃ by 3.1 Å, and another search could end elsewhere.", "The crystals have begun to react or mix, and the values include that. These atoms have lost at least half of their shortest bonds to their own crystal, and are bonded to the other: 1 Ag of Ag₂SiO₃ (from O to N).", "Alone, the slab of Ag₂SiO₃ has rearranged, moving an atom of Ag by 2.1 Å. Its bare levels are that slab's, and the work is measured against it."]}, "run_times": ["structure search with the learned potential PET-MAD and D3 (192 atoms): 578 s on 16 vCPUs (AMD EPYC).", "r²SCAN+rVV10 potentials and edges of a bulk crystal in our DFT code (24 atoms): 16 s on 16 vCPUs (AMD EPYC).", "HSE06 band edges of a bulk crystal in our DFT code (24 atoms): 9 s on 60 vCPUs (AMD EPYC).", "r²SCAN+rVV10 relaxation of a slab in our DFT code, 3 runs (72 to 192 atoms): 101 to 1,837 s each on 16 vCPUs (AMD EPYC).", "r²SCAN+rVV10 single point of a slab in our DFT code, 3 runs (72 to 192 atoms): 53 to 1,021 s each on 16 vCPUs (AMD EPYC)."]}